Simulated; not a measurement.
{"material": "P2₁3 CoSi(111) on Cmcm BaPdS₂(110)", "family": "metals on semiconductors and insulators", "design": {"substrate": "BaPdS2", "film": "CoSi", "fit": 1}, "method": "One abrupt interface between two stoichiometric slabs in vacuum, at 0 K, with the film strained to the substrate. Indices are on the axes of each space group's standard setting. Each crystal was relaxed beforehand in r²SCAN+rVV10 in VASP. The learned potential PET-MAD ranked its faces and endings, and with D3 chose the arrangement, and but for magnetic metals and some other magnets set the film's thinning and inner displacements and each slab's far face, which DFT holds as they are. r²SCAN+rVV10 in our DFT code (PAW, 480 eV, dipole correction) relaxed up to 6 Å on each side of the interface, and the same atoms of each slab alone, for up to three pairs of endings. The values are those of the pair with the highest work of separation less the cost of its two cuts, which is the potential's less what the bare slabs gain in DFT. Band edges are those of the unstrained bulk crystals in HSE06, plus any spin–orbit shift from r²SCAN in VASP, lined up by the atoms' potentials in each slab's middle, and followed to the interface along any field there.", "check_against_measurements": {"summary": "The barriers were compared with published measurements on 249 pairs, whatever face was measured and with a pair's two barriers related by its measured gap, and were 0.45 eV off for electrons and 0.53 for holes (root mean square), with the largest misses on wide gaps. Their differences between two substrates under one metal beat predicting none, though for electrons only narrowly without the gaps of over 5 eV, but those between two metals on one substrate didn't: they were 0.44 eV off against 0.38, though 70% of those measured at 0.2 eV or more had the right sign. The works were compared with those of 62 pairs, mostly from liquid drops on ceramics or glass and then raised by 28% (the median by which the solid metals' calculated surface energies exceed their liquids' measured surface tensions), and were 0.76 J/m² too high on average, most of all on nitrides, SiC and diamond, and their differences were worse than predicting none (1.04 against 0.54 J/m²). The dipole is unchecked. Where two metals' barriers were calculated to differ by 0.65 eV or more, the measured difference was typically a third of that, so a ranking of metals is the calculation's, and may not hold in real contacts. The 25 electron barriers that were calculated at 0.6 eV or less, with 1.5 eV or more for holes, were 0.5 eV too low on average. About a fifth of the library was added after this comparison: most of its magnets, ordered alloys and semimetals, every crystal of over 24 atoms, and those with Pr, Nd or a noble gas. Eleven electron barriers with those metals, seven of them Cr's, were then 0.77 eV off, or 0.43 without Cr on BN, which was 2.2 eV too low. Three more were stopped unfinished.", "properties": {"electron barrier": {"bar": "missed, with an error in a change of substrate of 0.63 eV, against a bar of 0.40 and 1.31 for predicting no change", "least_change_taken_as_resolved": "0.65 eV"}, "hole barrier": {"bar": "missed, with an error in a change of substrate of 0.80 eV, against a bar of 0.40 and 1.71 for predicting no change", "least_change_taken_as_resolved": "0.8 eV"}}, "failed": {"a barrier's change between two metals on one substrate": "an error of 0.44 eV, against a bar of 0.40 and 0.38 for predicting no change", "work of separation": "an error in a change of 1.04 J/m², against a bar of 0.45 and 0.54 for predicting no change"}}, "known_limit": "Against measurements of liquid metals on crystals with a gap, this method's works of separation did worse than predicting no change. They are those of ideal, clean faces, and can be many times the measured ones, above all on diamond, SiC and nitrides.", "warnings": ["Nothing tests how far the two crystals would react in time, or whether this interface could be grown. Other faces, endings or oxygen contents can give very different values."], "caution": "Some of these results are doubtful; see the notes after them.", "substrate": {"formula": "BaPdS2", "space_group": "Cmcm", "lattice_lengths_A": [6.777, 10.667, 5.605], "face": "(110)", "cells_in_the_ending": 1, "outer_planes_before_relaxing": "BaS, S at 1.2 Å, Pd₂ at 2.0 Å, S at 2.8 Å", "on_the_relaxed_bare_face": "each element's outermost atom lies at a depth of 0.0 Å for S, 0.2 Å for Ba and 1.9 Å for Pd", "hse06_gap_eV": 1.2, "r2scan_rvv10_gap_without_spin_orbit_coupling_eV": 0.33, "spin_orbit_coupling_included": true, "bare_ionisation_energy_eV": 4.14, "bare_electron_affinity_eV": 2.94}, "film": {"formula": "CoSi", "space_group": "P2_13", "lattice_lengths_A": [4.376, 4.376, 4.376], "face": "(111)", "cells_in_the_ending": 1, "outer_planes_before_relaxing": "Si, Co₃ at 0.8 Å, Si₃ at 1.6 Å, CoSi at 2.4 Å", "on_the_relaxed_bare_face": "each element's outermost atom lies at a depth of 0.0 Å for Si and 0.8 Å for Co", "note": "The lattice lengths are the unstrained crystal's, and the bare levels the strained film's.", "bare_work_function_eV": 5.02}, "fit": "2 cells of CoSi(111) on 2 of BaPdS₂(110), with [10-1] along [1-10], in 70.8 Å² and 144 atoms; the film is strained by +4.6% and +2.1% in the plane and −1.9% along its normal", "values": {"electron_barrier_eV": 0.14, "hole_barrier_eV": 1.06, "work_of_separation_J_per_m2": 1.69, "shortest_distance_across_A": 2.17, "interface_dipole_eV": 1.94}, "standard_errors": {"electron_barrier_eV": 0.2, "hole_barrier_eV": 0.2, "interface_dipole_eV": 0.2}, "definitions": {"electron_barrier_eV": "The substrate's conduction edge less the Fermi level.", "hole_barrier_eV": "The Fermi level less the substrate's valence edge.", "work_of_separation_J_per_m2": "The energy to part the interface into two relaxed slabs, with the film still strained.", "shortest_distance_across_A": "The shortest distance between an atom of the substrate and one of the film.", "interface_dipole_eV": "How far joining raises the film's levels against the substrate's, from where a common vacuum level puts them.", "standard_errors": "Rough allowances for tied endings, a field in a slab, charge in r²SCAN's bands or a semimetal's gap on the k-mesh. They aren't statistical, and leave out the method's own error."}, "search": ["the learned potential PET-MAD, with D3's dispersion, relaxed 32 placings of 2 pairs of endings, and has a work of separation of 1.86 J/m² for this one", "BaPdS₂ ends, before relaxing and in one cell of its face, in BaS, S at 1.2 Å, Pd₂ at 2.0 Å, S at 2.8 Å", "CoSi ends, before relaxing and in one cell of its face, in Si, Co₃ at 0.8 Å, Si₃ at 1.6 Å, CoSi at 2.4 Å", "CoSi is chiral, and the search may have laid it in either hand"], "other_endings": ["in the same DFT with CoSi ending in Co₃, Si₃ at 0.8 Å, CoSi at 1.6 Å, Co₃ at 2.5 Å, which ranks 0.54 J/m² behind: electron barrier −0.01 eV, hole barrier 1.21 eV, dipole +1.87 eV and work of separation 1.23 J/m², with a bare work function of 4.80 eV for CoSi and Co–S nearest across (its joined cell's furthest atom, of Ba, moved 1.40 Å; less sure, for charge in r²SCAN's own bands, a negative barrier and a rearranged joined cell)"], "bonding": "shortest distance across 2.17 Å (Si–S, the film's atom first); contacts within 1.17 times their covalent radii and 0.7 Å of both atoms' shortest: Si–S 1.4 per nm² at 2.17 Å, Co–S 7.1 per nm² at 2.17–2.22 Å, Si–Pd 1.4 per nm² at 2.33 Å, Co–Ba 1.4 per nm² at 3.00 Å, Si–Ba 5.6 per nm² at 3.42–3.74 Å", "structure": {"cell_A": [[0.0, 6.319, 0.0], [-11.21, 0.0, 0.0], [0.0, 0.0, 48.0]], "symbols": "Ba S S Pd Pd S S Ba Ba S S Pd Pd S S Ba Ba S S Pd Pd S S Ba Ba S S Pd Pd S S Ba Ba S S Pd Pd S S Ba Ba S S Pd Pd S S Ba Ba S S Pd Pd S S Ba Ba S S Pd Pd S S Ba Co Si Si Si Co Co Co Si Co Si Si Si Co Co Co Si Co Si Si Si Co Co Co Si Co Si Si Si Co Co Co Si Co Si Si Si Co Co Co Si Co Si Si Si Co Co Co Si Co Si Si Si Co Co Co Si Co Si Si Si Co Co Co Si Co Si Si Si Co Co Co Si Co Si Si Si Co Co Co Si", "substrate_atoms": 64, "positions_from_the_learned_potential_A": [[-1.4, 1.13, 7.16], [-1.4, 4.35, 6.95], [-4.2, 6.27, 7.98], [-2.81, 4.51, 8.83], [-5.59, 4.5, 8.82], [-1.4, 2.8, 9.69], [-4.2, 4.59, 10.77], [-4.2, 1.38, 10.88], [-1.4, 4.12, 12.58], [-1.4, 0.94, 12.67], [-4.2, 2.68, 13.78], [-2.8, 0.95, 14.58], [-5.6, 0.95, 14.58], [-1.4, 5.54, 15.39], [-4.2, 0.96, 16.49], [-4.2, 4.1, 16.58], [-1.4, 0.49, 18.3], [-1.4, 3.63, 18.39], [-4.2, 5.36, 19.5], [-2.8, 3.63, 20.3], [-5.6, 3.63, 20.3], [-1.4, 1.9, 21.11], [-4.2, 3.64, 22.21], [-4.2, 0.46, 22.3], [-1.38, 3.19, 23.86], [-1.33, 6.28, 24.36], [-4.32, 1.77, 25.06], [-2.79, 0.29, 26.27], [-5.67, 0.06, 26.11], [-1.21, 5.71, 27.75], [-4.33, 0.47, 27.99], [-3.54, 3.51, 27.39], [-7.0, 1.13, 7.16], [-7.01, 4.35, 6.95], [-9.81, 6.27, 7.98], [-8.41, 4.51, 8.83], [-11.2, 4.5, 8.82], [-7.0, 2.8, 9.69], [-9.81, 4.59, 10.77], [-9.81, 1.38, 10.88], [-7.01, 4.12, 12.58], [-7.01, 0.94, 12.67], [-9.81, 2.68, 13.78], [-8.41, 0.95, 14.58], [0.0, 0.95, 14.58], [-7.01, 5.54, 15.39], [-9.81, 0.96, 16.49], [-9.81, 4.1, 16.58], [-7.01, 0.49, 18.3], [-7.01, 3.63, 18.39], [-9.81, 5.36, 19.5], [-8.41, 3.63, 20.3], [0.0, 3.63, 20.3], [-7.01, 1.9, 21.11], [-9.81, 3.64, 22.21], [-9.81, 0.46, 22.3], [-6.98, 3.26, 23.92], [-7.25, 0.03, 24.26], [-9.93, 2.44, 25.38], [-8.15, 1.12, 26.2], [-0.22, 1.25, 26.76], [-6.5, 4.45, 27.06], [-8.15, 1.64, 28.44], [-9.6, 4.64, 27.38], [-2.55, 4.84, 41.05], [-10.24, 1.03, 40.51], [-2.09, 0.63, 40.51], [-0.93, 3.4, 40.5], [-0.28, 5.58, 39.76], [-3.05, 2.56, 39.75], [-4.35, 0.08, 39.76], [-2.57, 4.85, 38.93], [-0.69, 1.68, 38.76], [-2.91, 1.08, 38.07], [-0.11, 3.86, 38.07], [-10.26, 0.1, 38.07], [-4.06, 5.52, 37.29], [-1.22, 5.76, 37.3], [-2.42, 3.25, 37.29], [-0.7, 1.69, 36.51], [-4.43, 1.68, 36.26], [-1.03, 4.24, 35.59], [-3.86, 3.84, 35.59], [-2.8, 0.11, 35.59], [-2.19, 2.37, 34.84], [-10.55, 2.59, 34.85], [-0.57, 0.1, 34.85], [-4.43, 1.69, 34.02], [-2.56, 4.84, 33.79], [-10.38, 1.08, 33.11], [-1.99, 0.67, 33.09], [-0.96, 3.27, 33.08], [-0.31, 5.54, 32.37], [-3.08, 2.56, 32.41], [-4.32, 0.09, 32.38], [-2.63, 4.87, 31.5], [-0.66, 1.63, 31.34], [-2.84, 1.05, 30.57], [-0.11, 3.83, 30.58], [-10.29, 0.09, 30.59], [-4.24, 5.63, 29.9], [-1.18, 5.73, 29.93], [-2.33, 3.18, 30.06], [-0.58, 1.92, 28.99], [-8.16, 1.68, 41.05], [-4.64, 4.19, 40.51], [-7.69, 3.79, 40.51], [-6.54, 0.24, 40.5], [-5.89, 2.42, 39.76], [-8.65, 5.72, 39.75], [-9.95, 3.24, 39.76], [-8.17, 1.69, 38.93], [-6.3, 4.84, 38.76], [-8.51, 4.24, 38.07], [-5.72, 0.7, 38.07], [-4.66, 3.26, 38.07], [-9.66, 2.36, 37.29], [-6.83, 2.6, 37.3], [-8.03, 0.09, 37.29], [-6.31, 4.85, 36.51], [-10.04, 4.84, 36.26], [-6.63, 1.08, 35.59], [-9.47, 0.69, 35.59], [-8.41, 3.27, 35.59], [-7.8, 5.53, 34.84], [-4.95, 5.75, 34.85], [-6.18, 3.26, 34.85], [-10.06, 4.85, 34.02], [-8.17, 1.68, 33.86], [-4.74, 4.23, 33.11], [-7.6, 3.85, 33.14], [-6.54, 0.13, 33.13], [-5.91, 2.39, 32.39], [-8.68, 5.74, 32.41], [-9.94, 3.24, 32.38], [-8.19, 1.7, 31.66], [-6.32, 4.85, 31.44], [-8.52, 4.27, 30.64], [-5.78, 0.72, 30.67], [-4.68, 3.3, 30.55], [-9.6, 2.36, 29.95], [-6.9, 2.6, 29.99], [-8.04, 0.12, 30.0], [-6.42, 4.82, 29.18]], "relaxed_positions_A": [[-1.4, 1.13, 7.16], [-1.4, 4.35, 6.95], [-4.2, 6.27, 7.98], [-2.81, 4.51, 8.83], [-5.59, 4.5, 8.82], [-1.4, 2.8, 9.69], [-4.2, 4.59, 10.77], [-4.2, 1.38, 10.88], [-1.4, 4.12, 12.58], [-1.4, 0.94, 12.67], [-4.2, 2.68, 13.78], [-2.8, 0.95, 14.58], [-5.6, 0.95, 14.58], [-1.4, 5.54, 15.39], [-4.2, 0.96, 16.49], [-4.2, 4.1, 16.58], [-1.4, 0.49, 18.3], [-1.4, 3.63, 18.39], [-4.2, 5.36, 19.5], [-2.8, 3.63, 20.3], [-5.6, 3.63, 20.3], [-1.4, 1.9, 21.11], [-4.2, 3.64, 22.21], [-4.2, 0.46, 22.3], [-1.4, 3.16, 23.88], [-1.45, 6.25, 24.2], [-4.29, 1.75, 25.06], [-2.74, 0.3, 26.22], [-5.65, 0.09, 26.12], [-1.14, 5.78, 27.74], [-4.27, 0.45, 27.96], [-3.5, 3.55, 27.36], [-7.0, 1.13, 7.16], [-7.01, 4.35, 6.95], [-9.81, 6.27, 7.98], [-8.41, 4.51, 8.83], [-11.2, 4.5, 8.82], [-7.0, 2.8, 9.69], [-9.81, 4.59, 10.77], [-9.81, 1.38, 10.88], [-7.01, 4.12, 12.58], [-7.01, 0.94, 12.67], [-9.81, 2.68, 13.78], [-8.41, 0.95, 14.58], [0.0, 0.95, 14.58], [-7.01, 5.54, 15.39], [-9.81, 0.96, 16.49], [-9.81, 4.1, 16.58], [-7.01, 0.49, 18.3], [-7.01, 3.63, 18.39], [-9.81, 5.36, 19.5], [-8.41, 3.63, 20.3], [0.0, 3.63, 20.3], [-7.01, 1.9, 21.11], [-9.81, 3.64, 22.21], [-9.81, 0.46, 22.3], [-6.95, 3.25, 23.96], [-7.24, 0.03, 24.29], [-9.93, 2.46, 25.36], [-8.18, 1.11, 26.21], [-0.17, 1.37, 26.85], [-6.48, 4.47, 27.07], [-8.16, 1.65, 28.46], [-9.58, 4.64, 27.41], [-2.55, 4.85, 41.09], [-10.24, 1.04, 40.54], [-2.09, 0.64, 40.55], [-0.93, 3.41, 40.54], [-0.29, 5.59, 39.79], [-3.05, 2.57, 39.78], [-4.35, 0.1, 39.79], [-2.57, 4.86, 38.97], [-0.7, 1.7, 38.79], [-2.91, 1.09, 38.1], [-0.11, 3.88, 38.11], [-10.27, 0.12, 38.1], [-4.06, 5.53, 37.33], [-1.23, 5.78, 37.33], [-2.43, 3.26, 37.32], [-0.7, 1.7, 36.55], [-4.44, 1.69, 36.3], [-1.03, 4.25, 35.62], [-3.87, 3.86, 35.63], [-2.8, 0.12, 35.62], [-2.19, 2.38, 34.88], [-10.55, 2.6, 34.89], [-0.57, 0.11, 34.88], [-4.44, 1.69, 34.04], [-2.56, 4.85, 33.82], [-10.37, 1.1, 33.14], [-2.0, 0.69, 33.13], [-0.95, 3.29, 33.12], [-0.32, 5.56, 32.39], [-3.08, 2.59, 32.45], [-4.3, 0.09, 32.38], [-2.61, 4.9, 31.54], [-0.67, 1.65, 31.38], [-2.84, 1.07, 30.61], [-0.12, 3.85, 30.6], [-10.3, 0.11, 30.62], [-4.26, 5.66, 29.88], [-1.18, 5.76, 29.95], [-2.38, 3.19, 30.12], [-0.66, 1.96, 29.05], [-8.16, 1.69, 41.09], [-4.64, 4.2, 40.54], [-7.7, 3.8, 40.55], [-6.54, 0.25, 40.54], [-5.89, 2.43, 39.79], [-8.65, 5.73, 39.78], [-9.95, 3.26, 39.79], [-8.18, 1.7, 38.97], [-6.3, 4.86, 38.79], [-8.51, 4.25, 38.1], [-5.72, 0.72, 38.11], [-4.66, 3.28, 38.1], [-9.66, 2.37, 37.33], [-6.83, 2.62, 37.33], [-8.03, 0.1, 37.32], [-6.31, 4.86, 36.55], [-10.04, 4.85, 36.3], [-6.63, 1.09, 35.62], [-9.47, 0.7, 35.63], [-8.41, 3.28, 35.62], [-7.8, 5.54, 34.88], [-4.95, 5.76, 34.89], [-6.18, 3.27, 34.88], [-10.05, 4.86, 34.05], [-8.17, 1.7, 33.88], [-4.75, 4.24, 33.14], [-7.6, 3.86, 33.16], [-6.53, 0.14, 33.16], [-5.92, 2.39, 32.41], [-8.69, 5.77, 32.43], [-9.94, 3.26, 32.4], [-8.21, 1.71, 31.68], [-6.32, 4.86, 31.46], [-8.52, 4.28, 30.66], [-5.79, 0.73, 30.7], [-4.7, 3.32, 30.55], [-9.62, 2.37, 29.97], [-6.92, 2.6, 30.01], [-8.06, 0.13, 30.01], [-6.43, 4.84, 29.21]], "largest_force_eV_per_A": 0.033}, "notes_on_the_results": {"warnings": ["The Fermi level has reached r²SCAN's own conduction band, whose carriers hold it back, so the barriers are less sure. The edges are read just behind the relaxed atoms.", "The joined cell has rearranged, moving an atom of S in BaPdS₂ by 2.4 Å, and another search could end elsewhere.", "The crystals have begun to react or mix, and the values include that. These atoms have lost at least half of their shortest bonds to their own crystal, and are bonded to the other: 1 Pd of BaPdS₂ (from S to Si), 1 S of BaPdS₂ (from Pd to Si) and 1 S of BaPdS₂ (from Pd to Co)."]}, "run_times": ["structure search with the learned potential PET-MAD and D3 (144 atoms): 334 s on 16 vCPUs (AMD EPYC).", "r²SCAN+rVV10 potentials and edges of a bulk crystal in our DFT code (8 atoms): 9 s on 16 vCPUs (Intel Xeon).", "HSE06 band edges of a bulk crystal in our DFT code (8 atoms): 12 s on 16 vCPUs (AMD EPYC).", "r²SCAN+rVV10 relaxation of a slab in our DFT code, 5 runs (64 to 144 atoms): 95 to 616 s each on 16 vCPUs (AMD EPYC).", "r²SCAN+rVV10 single point of a slab in our DFT code, 5 runs (64 to 144 atoms): 98 to 584 s each on 16 vCPUs (AMD EPYC, Intel Xeon)."]}